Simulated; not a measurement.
{"series": "Adsorption of H2S and the thiols, RSH, on Si(100)-(2×1), with one Cl on each dimer atom, beyond DFT", "what_changes": "the group R", "about": "These values are gathered from the members' own records, and the series may have further members that aren't given here. A pair of members is compared in the methods that have both. The methods disagree on it if two put it in opposite orders, each by more than any stated margin, and it's otherwise too close to tell if one is within that margin. Signs are counted likewise. A percentage is null where the mean size is within the margin. Agreement between methods doesn't show that they're right.", "quantities": [{"quantity": "adsorption energy, in eV", "methods_and_checks": ["Plane-wave PAW DFT, with one adsorbate in a periodic slab's cell. A learned potential proposed the poses, r²SCAN+rVV10 relaxed the best, and the other functionals took its lowest structure, which they relaxed again on metals and left as it was elsewhere, so another form may be lower in them. Each value is for the lowest structure found in which the adsorbate stays whole, counted from the clean slab and the free adsorbate, and is negative for binding. A member that reacted in every start, or in effect in its lowest structure, is missing. Reactions weren't searched for and no barrier was calculated, so a member with no remark on a lower product may be only metastable too. Members can also differ in their cell, as each one's coverage shows, and unlike surfaces in their slab's thickness and in how fully they're ended. The methods beyond DFT are single points on r²SCAN+rVV10's structures. The RPA takes the whole slab and PBEsol's orbitals, and rSE adds renormalised single excitations. A CCSD(T)-corrected value is RPA+rSE's on the slab, or failing that r²SCAN+rVV10's, plus CCSD(T)'s difference from it on a capped cluster."], "members": [{"member": "H2S", "note": "0.8 per nm²; no bond to the surface; in r²SCAN+rVV10 its class is unchecked against measurements; in CCSD(T) its class is unchecked against measurements", "CCSD(T)-corrected": -0.17, "RPA+rSE": -0.17, "RPA": -0.12, "r²SCAN+rVV10": -0.17, "rev-vdW-DF2": -0.14, "RPBE-D3": -0.16, "HSE06-D3": -0.18, "ωB97M-V": -0.17}, {"member": "EtSH", "note": "0.8 per nm²; no bond to the surface; in r²SCAN+rVV10 its class is unchecked against measurements; in CCSD(T) its class is unchecked against measurements", "CCSD(T)-corrected": -0.27, "RPA+rSE": -0.27, "RPA": -0.2, "r²SCAN+rVV10": -0.27, "rev-vdW-DF2": -0.24, "RPBE-D3": -0.25, "HSE06-D3": -0.29, "ωB97M-V": -0.28}], "agreement": {"margin": 0.05, "all methods": {"on_each_member's_sign": {"agree": 2, "disagree": 0}, "on_each_pair's_order": {"agree": 1, "disagree": 0}}, "RPA+rSE against CCSD(T)-corrected": {"on_each_member's_sign": {"agree": 2, "disagree": 0}, "on_each_pair's_order": {"agree": 1, "disagree": 0}, "mean_difference": 0.0, "mean_absolute_difference_as_percent_of_the_mean_size": 0.0, "mean_absolute_difference_in_changes_between_members_as_percent_of_their_mean_size": 0.0}, "RPA against CCSD(T)-corrected": {"on_each_member's_sign": {"agree": 2, "disagree": 0}, "on_each_pair's_order": {"agree": 1, "disagree": 0}, "mean_difference": 0.06, "mean_absolute_difference_as_percent_of_the_mean_size": 27.3, "mean_absolute_difference_in_changes_between_members_as_percent_of_their_mean_size": 20.0}, "r²SCAN+rVV10 against CCSD(T)-corrected": {"on_each_member's_sign": {"agree": 2, "disagree": 0}, "on_each_pair's_order": {"agree": 1, "disagree": 0}, "mean_difference": 0.0, "mean_absolute_difference_as_percent_of_the_mean_size": 0.0, "mean_absolute_difference_in_changes_between_members_as_percent_of_their_mean_size": 0.0}, "rev-vdW-DF2 against CCSD(T)-corrected": {"on_each_member's_sign": {"agree": 2, "disagree": 0}, "on_each_pair's_order": {"agree": 1, "disagree": 0}, "mean_difference": 0.03, "mean_absolute_difference_as_percent_of_the_mean_size": 13.6, "mean_absolute_difference_in_changes_between_members_as_percent_of_their_mean_size": 0.0}, "RPBE-D3 against CCSD(T)-corrected": {"on_each_member's_sign": {"agree": 2, "disagree": 0}, "on_each_pair's_order": {"agree": 1, "disagree": 0}, "mean_difference": 0.015, "mean_absolute_difference_as_percent_of_the_mean_size": 6.8, "mean_absolute_difference_in_changes_between_members_as_percent_of_their_mean_size": 10.0}, "HSE06-D3 against CCSD(T)-corrected": {"on_each_member's_sign": {"agree": 2, "disagree": 0}, "on_each_pair's_order": {"agree": 1, "disagree": 0}, "mean_difference": -0.015, "mean_absolute_difference_as_percent_of_the_mean_size": 6.8, "mean_absolute_difference_in_changes_between_members_as_percent_of_their_mean_size": 10.0}, "ωB97M-V against CCSD(T)-corrected": {"on_each_member's_sign": {"agree": 2, "disagree": 0}, "on_each_pair's_order": {"agree": 1, "disagree": 0}, "mean_difference": -0.005, "mean_absolute_difference_as_percent_of_the_mean_size": 2.3, "mean_absolute_difference_in_changes_between_members_as_percent_of_their_mean_size": 10.0}}}]}